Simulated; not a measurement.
{"formula": "MgTaNbO6", "space_group": "P2_12_12", "property": "band gap", "method": {"name": "HSE06, without phonons or spin–orbit coupling, but for the values that name the coupling", "program": "dft"}, "notes": ["The change that spin–orbit coupling makes to the gap is from HSE06 made self-consistent with it."], "values": {"band_gap_eV": 5.34, "gap_type": "direct", "valence_top_at": "Γ", "conduction_bottom_at": "Γ", "least_direct_gap_eV": 5.34, "band_gap_with_spin_orbit_eV": 5.33, "least_direct_gap_with_spin_orbit_eV": 5.33}, "structure": {"cell": {"a": 5.034, "b": 14.202, "c": 5.715}, "sites": [["Mg", "2a", 0, 0, 0.0812], ["Mg", "2b", 0, 0.5, 0.5927], ["Ta", "4c", 0.0051, 0.3394, 0.0721], ["Nb", "4c", 0.005, 0.1588, 0.5659], ["O", "4c", 0.1593, 0.079, 0.3634], ["O", "4c", 0.1599, 0.4204, 0.8675], ["O", "4c", 0.1664, 0.7436, 0.375], ["O", "4c", 0.1712, 0.755, 0.8758], ["O", "4c", 0.1785, 0.0959, 0.8529], ["O", "4c", 0.1787, 0.4039, 0.3568]], "relaxed_in": "r²SCAN", "starting_structure": "a guess, made by putting other elements into another crystal's structure, and relaxing or resizing it with learned potentials"}, "ground_state": {"method": "r²SCAN", "program": "dft", "energy_above_hull_meV_per_atom": 0, "band_gap_eV": 4.21, "band_gap_with_spin_orbit_eV": 4.2, "magnetic_order": "none"}, "notes_on_the_results": {"on_the_method": {"known_error": "In our tests on 35 oxides of early transition metals to which it gave over 4 eV, HSE06's gap was always wider than the measured one, mostly an edge of absorption, by 1.0 eV on average."}}, "run_times": {"this_property": ["HSE06 single point with band energies (36 atoms, 18 k-points, bands at 7 k-points): 43 s on 16 vCPUs (AMD EPYC).", "HSE06 single point (36 atoms, 12 k-points): 27 s on 16 vCPUs (AMD EPYC).", "HSE06+SOC single point (36 atoms, 12 k-points): 80 s on 32 vCPUs (AMD EPYC).", "Together these used 61 vCPU-minutes."]}}